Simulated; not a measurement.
{"film": "amorphous Ga–Zn oxide (Ga:Zn = 2:1)", "defect": "one added F", "series": "Added F atoms in amorphous Ga–Zn oxide (Ga:Zn = 2:1), from site to site", "method": "Plane-wave PAW DFT in our DFT code, at the one k-point (¼, ¼, ¼) and at the film's own fixed lattice. r²SCAN found the structures, with the middle of a smooth cutoff at 330 eV in the searches and then at 540 eV. HSE06, DD-PBE0 and HISS are single points at those structures, at 510 eV. DD-PBE0 has 1/ε∞ = 0.313 of exact exchange, by the film's calculated ε∞, and HISS is a double range-separated hybrid. An even number of electrons was relaxed without spin, and then tested for a lower magnetic state in r²SCAN, but not in the hybrids. \"HSE06, relaxed\" is no single point, but has each structure converged again in HSE06. At each charge DFT relaxed starting structures about the site. Where a first round of those gave a form of the wanted sort, with an even number of electrons, a learned potential proposed more. The lowest form of that sort was taken, which needn't be the lowest in the cell. Where hops were searched, it then settled, step by step, into any lower minimum that it reaches with its charge kept, either over less than 0.2 eV or, if that minimum is no hop away, by a way no higher than its lowest hop. The film wasn't annealed about it. Only the ion F⁻ was searched, between the film's atoms or in the place of an O that it pushes out. The first starts lay within about 3.5 Å of the chosen O, and were followed wherever they relaxed to. A hop moves the defect by over 1.5 Å, or changes which anions are bonded to each other. It keeps its charge all the way, and in r²SCAN has a barrier back of at least 0.15 eV. Ways on which the charge leaves for a band weren't aimed at, and don't count. A move of under 2.5 Å counts only if the ion both loses a metal and gains one. Changing places with an O was hardly searched. A hop may only cross the void that it's in, and leaving that can take several times as much, so the lowest doesn't show how mobile it is. A hop's barrier is r²SCAN's highest saddle over the start, with no zero-point energy or correction for images. Where it has several, those within 0.1 eV of that one were tested too, and some lower ones, as where its prefactor is large. Its rate adds the waiting time over any of them that lengthens the wait by a quarter or more in some method. An untested one may still be the slowest. A rate is along that one way, and counts no time in any minimum but the start. A hop's end may fall further. A single hop may be undone, so these aren't the activation energies of diffusion. Climbing-image nudged elastic bands (NEBs) ran towards the likeliest neighbouring minima. A saddle was sought at each hump, and any that converged was relaxed down both sides, until saddles, or NEBs with no hump, joined the two ends, or a few rounds had run. The lowest hops found are given, with each sort of end in turn. Rates are from harmonic transition-state theory with quantum modes and no thermal expansion, times Skodje and Truhlar's tunnelling factor for a parabolic barrier. A prefactor is one saddle's rate divided by exp(−barrier/kT), so it includes the zero-point energy, which the barrier leaves out. Every method's rate has r²SCAN's prefactor, in which any other mode within 15 cm⁻¹ of zero counts as 15. The modes are the whole cell's, at the lower cutoff. Structures and charges are r²SCAN's. A way that was still unjoined after a few rounds of NEBs was dropped, unless those put it under every joined hop, in which case more were run. In, Ga and Zn count as bonded to O, F or N within 2.65, 2.35 and 2.5 Å, and to Cl within 0.35 more. Two anions are bonded within 2.1 Å, or 2.3 with Cl. A metal's count of O leaves out an added O₂. Its bond to O is broken or made if it passes that length by 0.15 Å on both sides.", "film's_making": "The film is modelled by 8 cubic, periodic and stoichiometric cells of 168 atoms, with no surface and no hydrogen of their own. A learned potential cooled each from a melt, at 10 K/ps from 1,900 to 700 K, at no pressure. r²SCAN relaxed the cells to zero pressure, though a cube keeps a shear stress of about 1 GPa, and aged them: it put a vacancy (neutral, and +2) or a proton at each O, or a hydride beside each metal atom, relaxed, undid that and relaxed again, and kept any form that was over 0.04 eV lower with no O–O or metal–metal bond. A wider search can still find lower ones. A sputtered or ALD film isn't made so, and its structure may differ.", "known_errors": "At 14 sites of seven such defects in two compositions, r²SCAN's search was repeated with about twice the starts and paths. Two, of F and Cl in an O's place, found lower starts and hadn't ended. Of the others' 14 lowest barriers, eight stayed within 0.05 eV, and six fell, by 3 to 23%, so a lower hop is often missed. Converged again in cells four times as large, in r²SCAN at the lower cutoff, 13 barriers moved by 0.06 eV (root mean square; 4% of their mean), and one of them by about 20%. Another, which moves 26 atoms, didn't converge there. At the same structures, 94 r²SCAN barriers, none of them O₂'s, differed in VASP by 0.05 eV (root mean square; 4% of their mean), and the oxide ion's by 9%. Against the RPA at the same structures, 131 barriers of F, Cl, N₂ and the oxide ion differed by 8% in r²SCAN, 4% in HSE06, 5% in DD-PBE0 and 14% in HISS (root mean squares, over their mean of 1.3 eV). These defects' prefactors weren't tested, and nor was the harmonic approximation.", "lab_check": "We know of no measured barrier or rate that is surely this defect's, so these values are unchecked.", "cell": {"atoms": "Ga48 Zn24 O96", "side_Å": 12.77, "film's_density_g/cm³": 5.08}, "site": "cell 2, site 149, an O that was chosen at random, apart from its cell's others", "charges": [{"charge": "−1", "start": {"it_is": "a fluoride ion", "its_anions": [{"atom": "F", "its_metals_(and_how_many_O_each_has)": "Zn at 2.05 Å (3 O), Zn at 2.09 Å (4 O), Zn at 2.29 Å (4 O), Zn at 2.33 Å (4 O)", "Bader_charge_e": -0.81}]}, "search": "21 relaxations at neighbouring places, 22 NEBs and 31 saddles, some of which may be the same", "hops": [{"hop": "F moves to another place", "its_move_Å": 3.08, "its_metals": {"kept": "Zn", "lost": "Zn3", "gained": "Ga"}, "saddles_on_the_way": 2, "film's_change": {"furthest_move": "F by 3.08 Å", "move_over_0.5_Å": "1 F, 3 O, 1 Zn and 1 Ga", "bonds_broken": "3 Ga–O and 1 Zn–O", "bonds_made": "1 Ga–O"}, "saddle": {"its_unstable_mode_moves_most": "F", "its_anions": [{"atom": "F", "its_metals_(and_how_many_O_each_has)": "Zn at 2.00 Å (3 O)", "Bader_charge_e": -0.81}], "atoms_within_3.5_Å_of_the_moving_F_xyz": "F 0.00 0.00 0.00; Zn -1.73 0.64 0.76; Zn -1.24 -0.91 -2.02; Ga 0.85 1.71 1.76; O -1.49 2.19 -0.25; O -0.45 -2.44 -1.21; O -0.23 0.48 -2.73; O -0.62 1.01 2.53; O 2.29 0.49 1.61; O 2.59 0.67 -1.49; O -0.42 -2.42 1.98; Zn -1.14 2.06 -2.14; Ga 1.30 -2.30 -1.78; O 1.33 2.91 0.38; Ga 3.23 -0.32 0.18; Ga -1.07 -3.06 0.42; Ga 1.88 2.35 -1.30; O -2.69 -0.52 1.80; O 2.63 -1.92 -0.59; Zn -1.27 -0.87 3.05", "imaginary_wavenumber_cm⁻¹": 133}, "end": {"it_is": "a fluoride ion", "its_anions": [{"atom": "F", "its_metals_(and_how_many_O_each_has)": "Ga at 1.97 Å (4 O), Zn at 2.18 Å (3 O)", "Bader_charge_e": -0.8}]}, "end_over_the_start_eV": {"r²SCAN": 0.72, "HSE06": 0.69, "DD-PBE0": 0.67, "HISS": 0.59, "HSE06, relaxed": 0.7}, "barrier_eV": {"r²SCAN": 0.96, "HSE06": 0.93, "DD-PBE0": 0.92, "HISS": 0.83, "HSE06, relaxed": 0.94}, "barrier's_range_across_methods": {"eV": 0.13, "percent_of_their_mean": 14}, "zero-point_change_eV": 0.04, "rates": {"100 °C": {"prefactor_THz": 0.94, "log10_of_the_rate_per_second": {"r²SCAN": -1.0, "HSE06": -0.6, "DD-PBE0": -0.4, "HISS": 0.7, "HSE06, relaxed": -0.7}, "range_in_decades": 1.7}, "250 °C": {"prefactor_THz": 1.2, "log10_of_the_rate_per_second": {"r²SCAN": 2.8, "HSE06": 3.1, "DD-PBE0": 3.2, "HISS": 4.1, "HSE06, relaxed": 3.0}, "range_in_decades": 1.2}, "400 °C": {"prefactor_THz": 1.4, "log10_of_the_rate_per_second": {"r²SCAN": 5.0, "HSE06": 5.1, "DD-PBE0": 5.3, "HISS": 5.9, "HSE06, relaxed": 5.1}, "range_in_decades": 0.9}}}, {"hop": "F moves to another place", "its_move_Å": 3.0, "its_metals": {"kept": "Zn", "lost": "Zn3", "gained": "Ga"}, "saddles_on_the_way": 2, "film's_change": {"furthest_move": "F by 3.00 Å", "move_over_0.5_Å": "1 F, 4 O and 1 Ga", "bonds_broken": "3 Ga–O and 1 Zn–O", "bonds_made": "2 Ga–O"}, "saddle": {"its_unstable_mode_moves_most": "F", "its_anions": [{"atom": "F", "its_metals_(and_how_many_O_each_has)": "Zn at 1.91 Å (2 O), Zn at 2.07 Å (4 O), Zn at 2.41 Å (4 O)", "Bader_charge_e": -0.79}], "atoms_within_3.5_Å_of_the_moving_F_xyz": "F 0.00 0.00 0.00; Zn 0.36 -1.68 0.84; Zn 0.93 1.72 0.67; Zn -2.34 -0.37 0.46; O -1.36 -2.10 0.36; O -0.36 2.50 -0.57; Zn -1.36 1.45 -1.83; O 2.59 0.63 0.52; O -2.93 0.64 -1.05; Ga 2.98 -0.01 -1.21; O 0.68 1.82 2.62; O -0.41 0.41 -3.22; O 2.24 1.73 -1.91; O 1.71 -2.31 1.90; O -2.66 0.68 2.16", "imaginary_wavenumber_cm⁻¹": 66}, "end": {"it_is": "a fluoride ion", "its_anions": [{"atom": "F", "its_metals_(and_how_many_O_each_has)": "Zn at 1.89 Å (2 O), Ga at 2.08 Å (5 O)", "Bader_charge_e": -0.79}]}, "end_over_the_start_eV": {"r²SCAN": 0.98, "HSE06": 0.99, "DD-PBE0": 0.99, "HISS": 1.0, "HSE06, relaxed": 0.99}, "barrier_eV": {"r²SCAN": 1.17, "HSE06": 1.17, "DD-PBE0": 1.17, "HISS": 1.2, "HSE06, relaxed": 1.18}, "barrier's_range_across_methods": {"eV": 0.02, "percent_of_their_mean": 2}, "zero-point_change_eV": 0.01, "rates": {"100 °C": {"prefactor_THz": 2.2, "log10_of_the_rate_per_second": {"r²SCAN": -3.5, "HSE06": -3.5, "DD-PBE0": -3.5, "HISS": -3.8, "HSE06, relaxed": -3.6}, "range_in_decades": 0.3}, "250 °C": {"prefactor_THz": 2.4, "log10_of_the_rate_per_second": {"r²SCAN": 1.1, "HSE06": 1.1, "DD-PBE0": 1.1, "HISS": 0.9, "HSE06, relaxed": 1.0}, "range_in_decades": 0.2}, "400 °C": {"prefactor_THz": 2.6, "log10_of_the_rate_per_second": {"r²SCAN": 3.6, "HSE06": 3.6, "DD-PBE0": 3.6, "HISS": 3.5, "HSE06, relaxed": 3.6}, "range_in_decades": 0.2}}}], "barriers_of_the_other_hops_that_were_found,_in_r²SCAN_at_the_lower_cutoff_eV": [1.21, 1.28, 1.51, 1.62, 1.86, 2.79]}], "note_on_the_runs": "A run of rough relaxations has up to four, with the time of all and the steps of the longest.", "run_times": ["rough r²SCAN relaxations of a search, in our DFT code, 6 runs (169 atoms): 104 to 961 s each on 4 vCPUs (AMD EPYC, Intel Xeon).", "rough r²SCAN bands, with their saddles and descents, in our DFT code, 22 runs (169 atoms): 618 to 4,215 s each on 4 vCPUs (AMD EPYC, AMD EPYC 9755, Intel Xeon).", "r²SCAN saddle search and single point, in our DFT code, 2 runs (169 atoms): 256 to 345 s each on 8 vCPUs (AMD EPYC, AMD EPYC 9755).", "single points in HSE06, DD-PBE0, HISS, with the search for lower states, in our DFT code, 4 runs (169 atoms): 38 to 39 s each on one H100.", "HSE06 saddle search and single point, in our DFT code, 2 runs (169 atoms): 26 to 35 s each on one H100.", "r²SCAN relaxation and single point, in our DFT code, 2 runs (169 atoms): 231 to 245 s each on 8 vCPUs (AMD EPYC 9755).", "HSE06 relaxation and single point, in our DFT code, 2 runs (169 atoms): 24 s each on one H100.", "the whole cell's rough r²SCAN force constants, by finite differences, in our DFT code, 3 runs (169 atoms): 210 to 230 s each on one H100."]}